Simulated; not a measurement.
{"reaction": "SiHCl3 + SiH2 → SiH2ClSiHCl2", "what": "Insertion in the gas: SiH2 inserts into the Si–Cl bond.", "about": "One reaction of two uncharged molecules in the gas. The first is a precursor for atomic layer or chemical vapour deposition, a fragment of one or the product of its earlier exchanges, and the other a co-reactant, etchant, by-product or radical that it may meet. Such reactions run where doses overlap, and are only analogues of those on a surface. The reaction was listed by rule, so the same pair may react faster in another way, and its molecules may never have been made. Each is taken as a monomer, though some, such as BH3 and many of Al's, dimerise. Formulas show which atoms are joined, and no multiple bonds.", "method": {"program": "PySCF 2.15.1, in Gaussian basis sets with density fitting. Elements beyond Kr have scalar-relativistic core potentials, and lighter ones no relativity.", "search": "The learned potential OrbMol-v2 searched each molecule's shapes, conformers and spins. It sought the path from random guesses with the bonds half made, and by drawing the free molecules together, and followed each saddle down on both sides. Isomers of one complex are taken to interconvert freely.", "structures": "The lowest few forms of each molecule and the lowest path's saddles were relaxed in ωB97X-D3(BJ), in def2-TZVP with def2-SVP on C and H. So were that path's intermediates, and the reactants' complex and the deepest one where the potential binds them by over 34 kJ/mol, in one whole spin. That functional also gave the harmonic vibrations (by finite differences), the dipoles, the Mayer bond orders and the Hirshfeld charges, whose free atoms are spherical, spin-restricted Hartree–Fock ones.", "energies": "Single points on those structures in def2-TZVPD, with no counterpoise correction. ωB97M-V is the main method, and each molecule has the spin that is lowest in it. Open shells are unrestricted, and so is a singlet saddle, pair's complex or molecule with a partly filled d shell, where ωB97X-D3(BJ) finds that lower. Those states were tested for stability only in that functional, from which the others start. The d⁰ molecules of Cr, Ru and Os were tested too, unless a doubt says otherwise, but are taken as open shells only where all four functionals prefer that by 8 kJ/mol or more, since exact exchange favours it. Other singlet molecules are restricted and untested. r²SCAN has no exact exchange, and usually puts barriers too low. Spin–orbit coupling is left out, but for the levels of free O, OH and halogen atoms, which are from separate first-order PBE0 runs in our DFT code.", "CCSD(T)": "On restricted Hartree–Fock orbitals with a frozen core, in def2-TZVPP, plus MP2's change on going to def2-QZVPP. It isn't extrapolated to a complete basis. Transition metals' outer s and p shells, and the d shells of Ga to Br and In to I, are correlated in these valence bases with no counterpoise correction, which overbinds their saddles and complexes (by up to 26 kJ/mol, or 39%, in a few tests in MP2).", "thermal_terms": "Ideal gases at 1 bar, of rigid rotors with unscaled harmonic vibrations, each in one conformer. The entropy of modes under about 100 cm⁻¹ is damped by Grimme's formula. All the methods share these terms.", "rates": "Transition-state theory from the free reactants over each saddle, with Eckart's tunnelling. That is in series with their meeting, as hard spheres 5 Å across, and with the products' parting, by detailed balance with such a meeting (or for a single product, with its falling apart at kT/h). They're forward rates, in the limit of high pressure, with any complex in a steady state. An error of 10 kJ/mol changes one eightfold at 300 °C. The shared entropies' error can be tenfold too, and isn't in the spread."}, "known_errors": ["Against measurements on small molecules, ωB97M-V missed three of our five marks. Its reaction enthalpies are off by 7 kJ/mol on average (8%) in 27 cases with no transition metal, which passed, and by 20 (24%) in 14 with one, which missed. Its 16 rates of abstraction are off threefold on average, which passed. Its 12 other rates are off twentyfold, and their changes between like cases by 106%, which missed. The worst are its only two of transition metals: Ti(NMe2)4 with NH3 is ten million times too slow, for no known reason, and Fe(CO)4 with H2, which changes spin, 20,000 times too fast. Its 20 activation energies are off by 7 kJ/mol (42%), which missed. In that order CCSD(T), which lacks that Ti case, is off by 6%, 16%, elevenfold, eightfold and 21%. Four more cases have no calculated rate. Nearly all the rates are of silanes and germanes, and none is of Mo, W, Ru, Rh or Ir, nor of an exchange between centres, a silylation, an addition to an oxo or a transfer of O.", "In 47 random cases with a rate, most of them small, a separate search from other random starts gave one over ten times higher in 1 (2%), by 300,000 times, and over ten times lower in 2.", "DFT refines only the potential's lowest saddle for a stage, unless that fails. "], "molecules": {"SiHCl3": {"spin": "singlet", "reacting_bonds": ["Si–Cl 2.03 Å, order 1.22"], "charges_e": ["Si +0.35"], "dipole_D": 0.83, "symmetry_number": 3}, "SiH2": {"spin": "singlet", "dipole_D": 0.27, "symmetry_number": 2}, "SiH2ClSiHCl2": {"spin": "singlet", "reacting_bonds": ["Si–Si 2.32 Å, order 0.91", "Si–Cl 2.06 Å, order 1.13"], "charges_e": ["Si +0.26", "Si +0.25"], "dipole_D": 1.1, "symmetry_number": 1}}, "the_parted_bond_in_the_product": "Si–Cl 3.53 Å, order 0.03", "reaction_enthalpy_at_298_K_kJ_mol": {"ωB97M-V": -207.0, "PW6B95-D3(BJ)": -222.9, "PBE0-D3(BJ)": -236.8, "r²SCAN-D4": -237.9, "CCSD(T)": -211.6, "range": "30.9 kJ/mol, 14% of their mean size", "signs": "agree"}, "of_which_zero_point_kJ_mol": 15.3, "reaction_entropy_at_298_K_J_mol_K": -137.8, "ωB97M-V_reaction_free_energy_at_1_bar_kJ_mol": {"100 °C": -154.9, "200 °C": -140.2, "300 °C": -125.4, "400 °C": -110.7}, "paths": [{"whole_spin": "singlet", "tries": 192, "path": "The lowest found. A lower one may exist.", "stages": [{"saddle_between": "the reactants' complex and the product, by descents in DFT", "imaginary_mode_cm-1": "185i", "enthalpy_over_the_free_reactants_at_298_K_kJ_mol": {"ωB97M-V": -17.6, "PW6B95-D3(BJ)": -33.3, "PBE0-D3(BJ)": -41.1, "r²SCAN-D4": -41.1, "CCSD(T)": -9.7, "range": "31.4 kJ/mol, 110% of their mean size", "signs": "agree"}, "of_which_zero_point_kJ_mol": 9.1, "entropy_at_298_K_J_mol_K": -148.5, "parting": ["Si–Cl 2.14 Å, order 0.88"], "forming": ["Si–Si 2.68 Å, order 0.48", "Si–Cl 2.40 Å, order 0.53"], "charge_on_the_first_reactants_atoms_e": 0.04, "structure_Å": "Cl 0.00 0.00 0.00; Si 1.90 -0.79 0.25; H 2.58 -0.34 -0.97; Cl 2.40 0.26 2.04; Cl 1.51 -2.76 0.54; Si 4.31 -1.04 1.39; H 5.28 0.10 1.53; H 4.46 -1.72 2.72"}], "lowest_complexes_found": [{"what": "the reactants' complex", "enthalpy_over_the_free_reactants_at_298_K_kJ_mol": {"ωB97M-V": -29.1, "PW6B95-D3(BJ)": -36.4, "PBE0-D3(BJ)": -39.3, "r²SCAN-D4": -37.6, "range": "10.2 kJ/mol, 29% of their mean size", "signs": "agree"}, "entropy_at_298_K_J_mol_K": -131.0, "parting": ["Si–Cl 2.07 Å, order 1.02"], "forming": ["Si–Si 3.46 Å, order 0.07", "Si–Cl 2.54 Å, order 0.37"], "charge_on_the_first_reactants_atoms_e": 0.18}]}], "rates": {"°C": [100, 200, 300, 400], "log10_rate_constant_cm3_per_molecule_and_s": {"ωB97M-V": [-11.7, -12.1, -12.3, -12.4], "PW6B95-D3(BJ)": [-9.8, -10.4, -10.8, -11.2], "PBE0-D3(BJ)": [-9.4, -9.7, -10.2, -10.6], "r²SCAN-D4": [-9.4, -9.7, -10.2, -10.6], "CCSD(T)": [-12.8, -12.9, -13.0, -13.0], "range": [3.4, 3.2, 2.8, 2.4]}, "ωB97M-V_log10_chance_per_collision": [-2.4, -2.8, -3.0, -3.2], "ωB97M-V_limited_at_300_°C_by": "a saddle", "ωB97M-V_tunnelling_factor_at_the_highest_saddle": [1.0, 1.0, 1.0, 1.0]}, "doubts": ["A single product has to lose its energy in collisions, so at a reactor's low pressure the rate can be far lower, or the product may fall apart in another way.", "Some of these results are doubtful; see the notes after them."], "notes_on_the_results": {"doubts": ["Its highest saddle lies below the free reactants in electronic energy, where transition-state theory overstates the rate. No barrier was sought on the way into the complex before it."]}, "run_times": ["search over shapes, conformers and spins, with the learned potential OrbMol-v2, 3 runs (3 to 8 atoms): 13 to 15 s each on 4 vCPUs (AMD EPYC, Intel Xeon).", "ωB97X-D3(BJ) relaxations and vibrations, and single points in four functionals, in PySCF, 2 runs (5 to 8 atoms): 83 to 194 s each on 8 vCPUs (AMD EPYC, Intel Xeon).", "ωB97X-D3(BJ) relaxations and vibrations, and single points in four functionals, in PySCF (3 atoms): 13 s on 4 vCPUs (AMD EPYC).", "search for a reaction's path, with the learned potential OrbMol-v2, 2 runs (8 atoms): 134 to 146 s each on 16 vCPUs (AMD EPYC, Intel Xeon).", "ωB97X-D3(BJ) saddle search and vibrations, and single points in four functionals, in PySCF (8 atoms): 686 s on 8 vCPUs (AMD EPYC).", "ωB97X-D3(BJ) relaxation of a complex, its vibrations, and single points in four functionals, in PySCF (8 atoms): 233 s on 8 vCPUs (AMD EPYC).", "CCSD(T) in a triple-zeta basis, and MP2 in that and a quadruple-zeta one, in PySCF, 2 runs (8 atoms): 228 to 393 s each on 8 vCPUs (AMD EPYC).", "CCSD(T) in a triple-zeta basis, and MP2 in that and a quadruple-zeta one, in PySCF, 2 runs (3 to 5 atoms): 7 to 143 s each on 4 vCPUs (AMD EPYC)."]}